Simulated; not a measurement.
{"material": "Cmce P(010) on I-42d SiO₂(101)", "family": "junctions of semiconductors and insulators", "design": {"substrate": "SiO2 I-42d", "film": "P", "fit": 1}, "method": "One abrupt interface between two stoichiometric slabs in vacuum, at 0 K, with the film strained to the substrate. Indices are on the axes of each space group's standard setting. Each crystal was relaxed beforehand in r²SCAN+rVV10 in VASP. The learned potential PET-MAD ranked its faces and endings, and with D3 chose the arrangement, and but for magnetic metals and some other magnets set the film's thinning and inner displacements and each slab's far face, which DFT holds as they are. r²SCAN+rVV10 in our DFT code (PAW, 480 eV, dipole correction) relaxed up to 6 Å on each side of the interface, and the same atoms of each slab alone, for up to three pairs of endings. The values are those of the pair with the highest work of separation less the cost of its two cuts, which is the potential's less what the bare slabs gain in DFT. That pair's bare substrate is then looked up in a table, made once beforehand, of the slabs that this library's calculations relaxed for the same cut of that face. The lowest in the same cell and on the same k-mesh is taken, unless one on another mesh, or in a smaller cell that tiles this one, is clearly lower. Any with more paired anions is passed over. The table's slab is run as it stands, in this cell and on this k-mesh, and here it's 1.31 J/m² lower than the search's own. So the work of separation, the substrate's bare levels and the dipole are that slab's. The bare film is the search's own, and may not be its lowest. The film is then joined to that slab again, as it is wherever under 0.5 J/m² of work is left. On that build the new cell ends 0.28 J/m² below the first, so it's reported, and its positions from the learned potential are that placing's. The single points of both bare slabs are then that build's too, as are the bulk runs that line the slabs up. HSE06's edges are from an earlier build, and keep the places that they have there against the middle of r²SCAN+rVV10's gap. Band edges are those of the unstrained bulk crystals in HSE06, plus any spin–orbit shift, lined up by the atoms' potentials in each slab's middle, and followed to the interface along any field there.", "check_against_measurements": {"summary": "The valence offsets were compared with published measurements on 103 pairs, whatever face was measured, and the conduction offsets on 40, many of them derived from measured gaps. They were 0.91 and 0.93 eV off (root mean square). Half of the valence offsets were within 0.38 eV, but 19 missed by over 1 eV, and the worst by 3.9 eV. Sorted afterwards, those with a face that is said to be made neutral by a partly filled plane, or with a warning of a field, did no better than predicting no change, and those with a gap of over 6 eV were about 1.2 eV off. The work and the dipole are unchecked. About a fifth of the library was added after this comparison: most of its magnets, ordered alloys and semimetals, every crystal of over 24 atoms, and those with Pr, Nd or a noble gas.", "properties": {"valence offset": {"bar": "missed, with a mean error in a change of 0.92 eV, against a bar of 0.35 and 1.76 for predicting no change", "least_change_taken_as_resolved": "0.95 eV"}, "conduction offset": {"bar": "missed, with a mean error in a change of 0.70 eV, against a bar of 0.35 and 1.42 for predicting no change", "least_change_taken_as_resolved": "0.95 eV"}}}, "known_limit": "Our DFT code often warns that a k-mesh, which is shifted off Γ, lacks the crystal's symmetry. For 107 bulk crystals with that warning, the HSE06 gaps were within 0.1 eV of VASP's. Its effect on the slabs is untested.", "warnings": ["Nothing tests how far the two crystals would react in time, or whether this interface could be grown. Other faces, endings or oxygen contents can give very different values."], "caution": "Some of these results are doubtful; see the notes after them.", "substrate": {"formula": "SiO2", "space_group": "I-42d", "lattice_lengths_A": [4.886, 4.886, 7.298], "face": "(101)", "cells_in_the_ending": 2, "outer_planes_before_relaxing": "O, Si₂O₂ at 1.6 Å, O₂ at 2.0 Å, Si₂O₂ at 2.5 Å", "on_the_relaxed_bare_face": "each element's outermost atom lies at a depth of 0.0 Å for O and 1.2 Å for Si", "hse06_gap_eV": 7.83, "r2scan_rvv10_gap_without_spin_orbit_coupling_eV": 6.54, "spin_orbit_coupling_included": false, "bare_ionisation_energy_eV": 9.96, "bare_electron_affinity_eV": 2.13}, "film": {"formula": "P", "space_group": "Cmce", "lattice_lengths_A": [3.287, 10.659, 4.484], "face": "(010)", "cells_in_the_ending": 1, "outer_planes_before_relaxing": "P₂, P₂ at 2.1 Å", "note": "The lattice lengths are the unstrained crystal's, and the bare levels the strained film's.", "hse06_gap_eV": 0.39, "r2scan_rvv10_gap_without_spin_orbit_coupling_eV": 0.01, "spin_orbit_coupling_included": false, "bare_ionisation_energy_eV": 4.61, "bare_electron_affinity_eV": 4.22}, "fit": "6 cells of P(010) on 4 of SiO₂(101), with [001] along [10-1], in 85.8 Å² and 240 atoms; the film is strained by −0.9% and −2.1% in the plane and +0.2% along its normal", "values": {"valence_offset_eV": 5.59, "conduction_offset_eV": -1.84, "work_of_separation_J_per_m2": 0.16, "shortest_distance_across_A": 2.92, "interface_dipole_eV": 0.24, "alignment": "straddling (type I), with the lower conduction edge in P and the higher valence edge in P"}, "standard_errors": {}, "definitions": {"valence_offset_eV": "The film's valence edge less the substrate's.", "conduction_offset_eV": "The film's conduction edge less the substrate's.", "work_of_separation_J_per_m2": "The energy to part the interface into two relaxed slabs, with the film still strained.", "shortest_distance_across_A": "The shortest distance between an atom of the substrate and one of the film.", "interface_dipole_eV": "How far joining raises the film's levels against the substrate's, from where a common vacuum level puts them."}, "search": ["the learned potential PET-MAD, with D3's dispersion, relaxed 32 placings of 2 pairs of endings, and has a work of separation of 1.21 J/m² for the first joined cell, against its own bare slabs", "SiO₂(101) is made neutral by a partly filled outer plane, and ends, before relaxing and in 2 cells of its face, in O, Si₂O₂ at 1.6 Å, O₂ at 2.0 Å, Si₂O₂ at 2.5 Å", "P ends, before relaxing and in one cell of its face, in P₂, P₂ at 2.1 Å"], "other_endings": ["with SiO₂ ending in O, O at 0.4 Å, Si₂O at 0.9 Å, O₂ at 2.5 Å, the search's own cells rank 0.17 J/m² behind in the same DFT, and that pair was taken no further"], "bonding": "shortest distance across 2.92 Å (P–O, the film's atom first); contacts within 1.17 times their covalent radii and 0.7 Å of both atoms' shortest: none", "structure": {"cell_A": [[0.0, 8.782, 0.0], [-9.771, 0.0, 0.0], [0.0, 0.0, 60.48]], "symbols": "O Si Si O O O O O O Si Si O O Si Si O O O O O O Si Si O O Si Si O O O O O O Si Si O O Si Si O O O O O O Si Si O O Si Si O O O O O O Si Si O O Si Si O O O O O O Si Si O O Si Si O O O O O O Si Si O O Si Si O O O O O O Si Si O O Si Si O O O O O O Si Si O O Si Si O O O O O O Si Si O P P P P P P P P P P P P P P P P P P P P P P P P P P P P P P P P P P P P P P P P P P P P P P P P P P P P P P P P P P P P P P P P P P P P P P P P P P P P P P P P P P P P P P P P P P P P P P P P P P P P P P P P P P P P P P P P P P P P P P P P", "substrate_atoms": 120, "positions_from_the_learned_potential_A": [[-1.91, 2.51, 7.21], [-5.15, 6.59, 9.27], [-2.48, 2.22, 8.6], [-1.34, 5.54, 8.81], [-3.72, 1.14, 8.78], [-3.14, 3.58, 9.39], [-0.63, 8.09, 9.3], [-3.71, 6.15, 9.64], [-1.35, 1.76, 9.75], [-2.56, 4.97, 9.78], [-0.05, 0.84, 9.76], [-1.93, 5.14, 11.26], [-4.38, 0.66, 11.27], [-4.89, 0.63, 12.8], [-2.44, 5.02, 12.8], [-1.22, 8.36, 12.87], [-3.66, 3.97, 12.87], [-2.97, 6.46, 13.31], [-0.53, 2.07, 13.31], [-3.66, 0.16, 13.75], [-1.22, 4.56, 13.75], [-2.44, 7.9, 13.82], [0.0, 3.5, 13.82], [-1.92, 7.82, 15.34], [-4.36, 3.43, 15.34], [-4.89, 3.35, 16.86], [-2.44, 7.74, 16.86], [-1.22, 2.3, 16.93], [-3.66, 6.69, 16.93], [-2.97, 0.39, 17.37], [-0.53, 4.78, 17.37], [-3.66, 2.88, 17.81], [-1.22, 7.27, 17.81], [-2.44, 1.83, 17.88], [0.0, 6.22, 17.88], [-1.92, 1.75, 19.4], [-4.36, 6.14, 19.4], [-4.89, 6.06, 20.92], [-2.44, 1.67, 20.92], [-1.22, 5.01, 20.99], [-3.66, 0.62, 20.99], [-2.97, 3.11, 21.43], [-0.53, 7.5, 21.43], [-3.68, 5.6, 21.87], [-1.21, 1.21, 21.87], [-2.44, 4.57, 21.95], [-0.0, 0.14, 21.95], [-1.87, 4.75, 23.45], [-4.44, 8.66, 23.47], [-4.27, 7.72, 24.78], [-2.27, 2.99, 25.91], [-0.43, 6.49, 24.94], [-3.29, 2.37, 24.75], [-2.11, 4.61, 25.95], [-9.19, 0.06, 25.96], [-2.86, 6.94, 24.73], [-0.82, 2.3, 25.86], [-1.84, 5.71, 24.77], [-9.11, 1.69, 25.91], [-3.23, 2.34, 27.1], [-6.8, 2.51, 7.21], [-0.27, 6.59, 9.27], [-7.37, 2.22, 8.6], [-6.22, 5.54, 8.81], [-8.61, 1.14, 8.78], [-8.03, 3.58, 9.39], [-5.52, 8.09, 9.3], [-8.59, 6.15, 9.64], [-6.24, 1.76, 9.75], [-7.44, 4.97, 9.78], [-4.94, 0.84, 9.76], [-6.82, 5.14, 11.26], [-9.27, 0.66, 11.27], [0.0, 0.63, 12.8], [-7.33, 5.02, 12.8], [-6.11, 8.36, 12.87], [-8.55, 3.97, 12.87], [-7.86, 6.46, 13.31], [-5.41, 2.07, 13.31], [-8.55, 0.16, 13.75], [-6.11, 4.56, 13.75], [-7.33, 7.9, 13.82], [-4.89, 3.5, 13.82], [-6.8, 7.82, 15.34], [-9.24, 3.43, 15.34], [0.0, 3.35, 16.86], [-7.33, 7.74, 16.86], [-6.11, 2.3, 16.93], [-8.55, 6.69, 16.93], [-7.86, 0.39, 17.37], [-5.41, 4.78, 17.37], [-8.55, 2.88, 17.81], [-6.11, 7.27, 17.81], [-7.33, 1.83, 17.88], [-4.89, 6.22, 17.88], [-6.8, 1.75, 19.4], [-9.24, 6.14, 19.4], [0.0, 6.06, 20.92], [-7.33, 1.67, 20.92], [-6.11, 5.01, 20.99], [-8.55, 0.62, 20.99], [-7.86, 3.11, 21.43], [-5.41, 7.5, 21.43], [-8.56, 5.6, 21.87], [-6.09, 1.21, 21.87], [-7.33, 4.57, 21.95], [-4.89, 0.14, 21.95], [-6.76, 4.75, 23.45], [-9.33, 8.66, 23.47], [-9.16, 7.72, 24.78], [-7.15, 2.99, 25.94], [-5.32, 6.49, 24.94], [-8.11, 2.34, 24.75], [-6.99, 4.61, 25.95], [-4.3, 0.06, 25.96], [-7.75, 6.94, 24.74], [-5.7, 2.3, 25.98], [-6.72, 5.7, 24.77], [-4.23, 1.69, 25.95], [-8.17, 2.37, 27.1], [-3.21, 8.28, 53.26], [-4.84, 0.96, 53.27], [-3.21, 7.55, 51.15], [-4.84, 6.08, 51.16], [-4.84, 8.32, 47.95], [-3.22, 1.01, 47.95], [-4.84, 7.59, 45.83], [-3.22, 6.12, 45.82], [-3.22, 8.32, 42.61], [-4.84, 1.01, 42.61], [-3.22, 7.59, 40.48], [-4.84, 6.12, 40.48], [-4.84, 8.32, 37.27], [-3.22, 1.01, 37.27], [-4.84, 7.59, 35.14], [-3.22, 6.12, 35.14], [-3.21, 8.24, 31.93], [-4.84, 0.93, 31.94], [-3.21, 7.52, 29.8], [-4.84, 6.05, 29.8], [-3.21, 3.89, 53.26], [-4.84, 5.35, 53.27], [-3.21, 3.16, 51.15], [-4.84, 1.69, 51.16], [-4.84, 3.93, 47.95], [-3.22, 5.4, 47.95], [-4.84, 3.2, 45.83], [-3.22, 1.73, 45.82], [-3.22, 3.93, 42.61], [-4.84, 5.4, 42.61], [-3.22, 3.2, 40.48], [-4.84, 1.73, 40.48], [-4.84, 3.93, 37.27], [-3.22, 5.4, 37.27], [-4.84, 3.2, 35.14], [-3.22, 1.73, 35.14], [-3.21, 3.85, 31.93], [-4.84, 5.32, 31.94], [-3.21, 3.12, 29.8], [-4.84, 1.66, 29.8], [-9.72, 8.28, 53.26], [-1.58, 0.96, 53.27], [-9.72, 7.55, 51.15], [-1.58, 6.08, 51.16], [-1.59, 8.32, 47.95], [-9.73, 1.01, 47.95], [-1.59, 7.59, 45.83], [-9.73, 6.12, 45.82], [-9.73, 8.32, 42.61], [-1.59, 1.01, 42.61], [-9.73, 7.59, 40.48], [-1.59, 6.12, 40.48], [-1.59, 8.32, 37.27], [-9.73, 1.01, 37.27], [-1.59, 7.59, 35.14], [-9.73, 6.12, 35.14], [-9.72, 8.24, 31.93], [-1.58, 0.93, 31.94], [-9.72, 7.52, 29.8], [-1.58, 6.05, 29.8], [-9.72, 3.89, 53.26], [-1.58, 5.35, 53.27], [-9.72, 3.16, 51.15], [-1.58, 1.69, 51.16], [-1.59, 3.93, 47.95], [-9.73, 5.4, 47.95], [-1.59, 3.2, 45.83], [-9.73, 1.73, 45.82], [-9.73, 3.93, 42.61], [-1.59, 5.4, 42.61], [-9.73, 3.2, 40.48], [-1.59, 1.73, 40.48], [-1.59, 3.93, 37.27], [-9.73, 5.4, 37.27], [-1.59, 3.2, 35.14], [-9.73, 1.73, 35.14], [-9.72, 3.85, 31.93], [-1.58, 5.32, 31.94], [-9.72, 3.12, 29.8], [-1.58, 1.66, 29.8], [-6.47, 8.28, 53.26], [-8.09, 0.96, 53.27], [-6.47, 7.55, 51.15], [-8.09, 6.08, 51.16], [-8.1, 8.32, 47.95], [-6.47, 1.01, 47.95], [-8.1, 7.59, 45.83], [-6.47, 6.12, 45.82], [-6.47, 8.32, 42.61], [-8.1, 1.01, 42.61], [-6.47, 7.59, 40.48], [-8.1, 6.12, 40.48], [-8.1, 8.32, 37.27], [-6.47, 1.01, 37.27], [-8.1, 7.59, 35.14], [-6.47, 6.12, 35.14], [-6.47, 8.24, 31.93], [-8.09, 0.93, 31.94], [-6.47, 7.52, 29.8], [-8.09, 6.05, 29.8], [-6.47, 3.89, 53.26], [-8.09, 5.35, 53.27], [-6.47, 3.16, 51.15], [-8.09, 1.69, 51.16], [-8.1, 3.93, 47.95], [-6.47, 5.4, 47.95], [-8.1, 3.2, 45.83], [-6.47, 1.73, 45.82], [-6.47, 3.93, 42.61], [-8.1, 5.4, 42.61], [-6.47, 3.2, 40.48], [-8.1, 1.73, 40.48], [-8.1, 3.93, 37.27], [-6.47, 5.4, 37.27], [-8.1, 3.2, 35.14], [-6.47, 1.73, 35.14], [-6.47, 3.85, 31.93], [-8.09, 5.32, 31.94], [-6.47, 3.12, 29.8], [-8.09, 1.66, 29.8]], "relaxed_positions_A": [[-1.91, 2.51, 7.21], [-5.15, 6.59, 9.27], [-2.48, 2.22, 8.6], [-1.34, 5.54, 8.81], [-3.72, 1.14, 8.78], [-3.14, 3.58, 9.39], [-0.63, 8.09, 9.3], [-3.71, 6.15, 9.64], [-1.35, 1.76, 9.75], [-2.56, 4.97, 9.78], [-0.05, 0.84, 9.76], [-1.93, 5.14, 11.26], [-4.38, 0.66, 11.27], [-4.89, 0.63, 12.8], [-2.44, 5.02, 12.8], [-1.22, 8.36, 12.87], [-3.66, 3.97, 12.87], [-2.97, 6.46, 13.31], [-0.53, 2.07, 13.31], [-3.66, 0.16, 13.75], [-1.22, 4.56, 13.75], [-2.44, 7.9, 13.82], [0.0, 3.5, 13.82], [-1.92, 7.82, 15.34], [-4.36, 3.43, 15.34], [-4.89, 3.35, 16.86], [-2.44, 7.74, 16.86], [-1.22, 2.3, 16.93], [-3.66, 6.69, 16.93], [-2.97, 0.39, 17.37], [-0.53, 4.78, 17.37], [-3.66, 2.88, 17.81], [-1.22, 7.27, 17.81], [-2.44, 1.83, 17.88], [0.0, 6.22, 17.88], [-1.92, 1.75, 19.4], [-4.36, 6.14, 19.4], [-4.89, 6.06, 20.92], [-2.44, 1.67, 20.92], [-1.22, 5.01, 20.99], [-3.66, 0.62, 20.99], [-2.97, 3.11, 21.43], [-0.53, 7.5, 21.43], [-3.68, 5.6, 21.87], [-1.21, 1.21, 21.87], [-2.44, 4.57, 21.94], [-0.0, 0.14, 21.95], [-1.87, 4.74, 23.45], [-4.44, 8.65, 23.47], [-4.26, 7.7, 24.77], [-2.24, 2.97, 25.87], [-0.42, 6.48, 24.94], [-3.3, 2.36, 24.73], [-2.1, 4.59, 25.94], [-9.17, 0.05, 25.95], [-2.85, 6.93, 24.73], [-0.79, 2.29, 25.76], [-1.83, 5.69, 24.77], [-9.09, 1.67, 25.87], [-3.16, 2.29, 27.07], [-6.8, 2.51, 7.21], [-0.27, 6.59, 9.27], [-7.37, 2.22, 8.6], [-6.22, 5.54, 8.81], [-8.61, 1.14, 8.78], [-8.03, 3.58, 9.39], [-5.52, 8.09, 9.3], [-8.59, 6.15, 9.64], [-6.24, 1.76, 9.75], [-7.44, 4.97, 9.78], [-4.94, 0.84, 9.76], [-6.82, 5.14, 11.26], [-9.27, 0.66, 11.27], [0.0, 0.63, 12.8], [-7.33, 5.02, 12.8], [-6.11, 8.36, 12.87], [-8.55, 3.97, 12.87], [-7.86, 6.46, 13.31], [-5.41, 2.07, 13.31], [-8.55, 0.16, 13.75], [-6.11, 4.56, 13.75], [-7.33, 7.9, 13.82], [-4.89, 3.5, 13.82], [-6.8, 7.82, 15.34], [-9.24, 3.43, 15.34], [0.0, 3.35, 16.86], [-7.33, 7.74, 16.86], [-6.11, 2.3, 16.93], [-8.55, 6.69, 16.93], [-7.86, 0.39, 17.37], [-5.41, 4.78, 17.37], [-8.55, 2.88, 17.81], [-6.11, 7.27, 17.81], [-7.33, 1.83, 17.88], [-4.89, 6.22, 17.88], [-6.8, 1.75, 19.4], [-9.24, 6.14, 19.4], [0.0, 6.06, 20.92], [-7.33, 1.67, 20.92], [-6.11, 5.01, 20.99], [-8.55, 0.62, 20.99], [-7.86, 3.11, 21.43], [-5.41, 7.5, 21.43], [-8.56, 5.6, 21.87], [-6.09, 1.21, 21.87], [-7.33, 4.57, 21.94], [-4.89, 0.14, 21.95], [-6.75, 4.74, 23.45], [-9.33, 8.65, 23.47], [-9.15, 7.7, 24.77], [-7.12, 2.99, 25.94], [-5.3, 6.47, 24.93], [-8.05, 2.31, 24.73], [-6.98, 4.6, 25.95], [-4.3, 0.04, 25.96], [-7.74, 6.93, 24.73], [-5.68, 2.3, 26.03], [-6.71, 5.7, 24.77], [-4.21, 1.66, 25.95], [-8.18, 2.38, 27.06], [-3.2, 8.22, 53.3], [-4.83, 0.9, 53.31], [-3.2, 7.49, 51.19], [-4.83, 6.02, 51.2], [-4.84, 8.26, 47.99], [-3.21, 0.95, 47.99], [-4.84, 7.53, 45.86], [-3.21, 6.07, 45.86], [-3.21, 8.26, 42.65], [-4.84, 0.95, 42.65], [-3.21, 7.53, 40.52], [-4.84, 6.07, 40.52], [-4.84, 8.26, 37.31], [-3.21, 0.95, 37.31], [-4.84, 7.53, 35.18], [-3.21, 6.07, 35.18], [-3.21, 8.22, 31.94], [-4.84, 0.92, 31.96], [-3.21, 7.52, 29.8], [-4.84, 6.05, 29.79], [-3.2, 3.83, 53.3], [-4.83, 5.29, 53.31], [-3.2, 3.1, 51.19], [-4.83, 1.63, 51.2], [-4.84, 3.87, 47.99], [-3.21, 5.34, 47.99], [-4.84, 3.14, 45.86], [-3.21, 1.67, 45.86], [-3.21, 3.87, 42.65], [-4.84, 5.34, 42.65], [-3.21, 3.14, 40.52], [-4.84, 1.67, 40.52], [-4.84, 3.87, 37.31], [-3.21, 5.34, 37.31], [-4.84, 3.14, 35.18], [-3.21, 1.67, 35.18], [-3.21, 3.86, 32.0], [-4.84, 5.34, 31.94], [-3.21, 3.15, 29.88], [-4.83, 1.67, 29.84], [-9.72, 8.22, 53.3], [-1.57, 0.9, 53.31], [-9.72, 7.49, 51.19], [-1.57, 6.02, 51.2], [-1.58, 8.26, 47.99], [-9.72, 0.95, 47.99], [-1.58, 7.53, 45.86], [-9.72, 6.07, 45.86], [-9.72, 8.26, 42.65], [-1.58, 0.95, 42.65], [-9.72, 7.53, 40.52], [-1.58, 6.07, 40.52], [-1.58, 8.26, 37.31], [-9.72, 0.95, 37.31], [-1.58, 7.53, 35.18], [-9.72, 6.07, 35.18], [-9.72, 8.23, 31.95], [-1.58, 0.92, 31.97], [-9.72, 7.52, 29.8], [-1.58, 6.05, 29.8], [-9.72, 3.83, 53.3], [-1.57, 5.29, 53.31], [-9.72, 3.1, 51.19], [-1.57, 1.63, 51.2], [-1.58, 3.87, 47.99], [-9.72, 5.34, 47.99], [-1.58, 3.14, 45.86], [-9.72, 1.67, 45.86], [-9.72, 3.87, 42.65], [-1.58, 5.34, 42.65], [-9.72, 3.14, 40.52], [-1.58, 1.67, 40.52], [-1.58, 3.87, 37.31], [-9.72, 5.34, 37.31], [-1.58, 3.14, 35.18], [-9.72, 1.67, 35.18], [-9.72, 3.87, 31.97], [-1.58, 5.34, 31.95], [-9.72, 3.12, 29.85], [-1.58, 1.66, 29.85], [-6.46, 8.22, 53.3], [-8.09, 0.9, 53.31], [-6.46, 7.49, 51.19], [-8.09, 6.02, 51.2], [-8.09, 8.26, 47.99], [-6.47, 0.95, 47.99], [-8.09, 7.53, 45.86], [-6.47, 6.07, 45.86], [-6.47, 8.26, 42.65], [-8.09, 0.95, 42.65], [-6.47, 7.53, 40.52], [-8.09, 6.07, 40.52], [-8.09, 8.26, 37.31], [-6.47, 0.95, 37.31], [-8.09, 7.53, 35.18], [-6.47, 6.07, 35.18], [-6.46, 8.23, 31.94], [-8.09, 0.92, 32.01], [-6.47, 7.52, 29.8], [-8.1, 6.05, 29.8], [-6.46, 3.83, 53.3], [-8.09, 5.29, 53.31], [-6.46, 3.1, 51.19], [-8.09, 1.63, 51.2], [-8.09, 3.87, 47.99], [-6.47, 5.34, 47.99], [-8.09, 3.14, 45.86], [-6.47, 1.67, 45.86], [-6.47, 3.87, 42.65], [-8.09, 5.34, 42.65], [-6.47, 3.14, 40.52], [-8.09, 1.67, 40.52], [-8.09, 3.87, 37.31], [-6.47, 5.34, 37.31], [-8.09, 3.14, 35.18], [-6.47, 1.67, 35.18], [-6.47, 3.87, 31.95], [-8.09, 5.34, 31.94], [-6.48, 3.11, 29.84], [-8.1, 1.63, 29.89]], "largest_force_eV_per_A": 0.016}, "notes_on_the_results": {"warnings": ["Alone, the slab of SiO₂ has states deep in its gap, as a face that isn't fully reconstructed does. Its bare levels, the dipole and the work may therefore be far from a real surface's, and so may the line-up where the crystals hardly bond.", "r²SCAN all but closes P's gap, so its edges are less sure.", "The joined cell has rearranged, moving an atom of Si in SiO₂ by 2.1 Å, and another search could end elsewhere.", "Alone, the slab of SiO₂ has rearranged, moving an atom of Si by 2.1 Å, much as in the joined cell. Its bare levels are that slab's, and the work is measured against it.", "The comparison with measurements had each search's own bare slabs and joined cell, so it doesn't test a work that is found this way."]}, "run_times": ["structure search with the learned potential PET-MAD and D3 (240 atoms): 720 s on 16 vCPUs (AMD EPYC).", "r²SCAN+rVV10 potentials and edges of a bulk crystal in our DFT code, 2 runs (4 to 6 atoms): 6 s each on 16 vCPUs (AMD EPYC).", "HSE06 band edges of a bulk crystal in our DFT code, 2 runs (4 to 6 atoms): 7 to 8 s each on 16 vCPUs (AMD EPYC).", "r²SCAN+rVV10 relaxation of a slab in our DFT code, 5 runs (120 to 240 atoms): 140 to 1,505 s each on 16 vCPUs (Intel Xeon).", "r²SCAN+rVV10 single point of a slab in our DFT code, 5 runs (120 to 240 atoms): 71 to 492 s each on 16 vCPUs (Intel Xeon).", "r²SCAN+rVV10 single point of the table's slab in our DFT code (120 atoms): 56 s on 16 vCPUs (Intel Xeon).", "r²SCAN+rVV10 single point of a slab in our DFT code, 2 runs (240 atoms): 197 to 260 s each on 16 vCPUs (AMD EPYC, Intel Xeon).", "r²SCAN+rVV10 single point of a slab in our DFT code, 2 runs (120 atoms): 88 to 154 s each on 8 vCPUs (Intel Xeon).", "potentials and band edges of a bulk crystal in our DFT code, in r²SCAN+rVV10, 2 runs (4 to 6 atoms): 9 to 11 s each on 16 vCPUs (AMD EPYC, Intel Xeon).", "search of a film's placings with the learned potential PET-MAD and D3 (240 atoms): 111 s on 16 vCPUs (Intel Xeon).", "r²SCAN+rVV10 relaxation of a slab in our DFT code (240 atoms): 278 s on 32 vCPUs (Intel Xeon).", "HSE06 band edges of SiO₂, at listed points and over the zone, in our DFT code (6 atoms): 9 s on 16 vCPUs (AMD EPYC).", "HSE06 band edges of P, at listed points and over the zone, in our DFT code (4 atoms): 12 s on 16 vCPUs (AMD EPYC)."]}